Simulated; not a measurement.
{"series": "Wet etching by HF₂⁻, with 3 further water molecules: Ge–GeH₃, with H or F on the centre", "what_changes": "the number of F groups on the centre", "about": "These values are gathered from the members' own records, and the series may have further members that aren't given here. A pair of members is compared in the methods that have both. The methods disagree on it if two put it in opposite orders, each by more than any stated margin, and it's otherwise too close to tell if one is within that margin. Signs are counted likewise. A percentage is null where the mean size is within the margin. Agreement between methods doesn't show that they're right.", "quantities": [{"quantity": "the free-energy barrier at 25 °C, in kJ/mol, as the largest rise from the separate reactants, their complex or an intermediate", "methods_and_checks": ["Each cluster is a free molecule, whose name gives the bond that breaks after a dash, or as atoms 1 and 2 of its SMILES, and one step's rate isn't a film's etch rate. The functionals' values are def2-TZVPD single points by PySCF 2.15.1, in SMD water unless another continuum is named, on B3LYP-D4's structures, which a learned potential proposed, and with B3LYP-D4's vibrations. Any CCSD(T) is Psi4 1.11's DLPNO, with MP2's correction to the basis limit and ωB97M-V's solvation. The separate reactants are the cluster alone, and the etchant with its waters, each at 1 mol/L but for water, which is pure. Every method's barrier is along the path whose top is the lowest found by ωB97M-V, though it may start from a minimum beside that path, and every method's highest free energy is on that same path, which needn't be the lowest by the other methods. These calculations missed their check against measurements. ωB97M-V's barriers are 13 kJ/mol (17%) off on average for molecules in water, and order 49 of 53 clearly different pairs rightly, but its differences are about as far off as the measured ones are large. Against films' etch rates it's 27 kJ/mol (30%) off for Si, Ge and their compounds, and 44 (54%) too low for metals' oxides. It orders only 24 of 35 clear pairs of films rightly, and wrongly makes nitride faster than silica in dilute HF, and Ge slower than Si in H₂O₂."], "members": [{"member": "GeH₃–GeH₃", "note": "Direct. Its record lists a doubt.", "ωB97M-V": 154.9, "PBE0-D3(BJ)": 157.5, "r²SCAN-D4": 154.8, "LC-ωPBE-D3(BJ)": 175.9, "ωB97M-V in C-PCM": 150.9}, {"member": "GeH₂F–GeH₃", "note": "Associative.", "ωB97M-V": 140.0, "PBE0-D3(BJ)": 141.9, "r²SCAN-D4": 130.8, "LC-ωPBE-D3(BJ)": 161.0, "ωB97M-V in C-PCM": 131.1}, {"member": "GeHF₂–GeH₃", "note": "Associative.", "ωB97M-V": 143.5, "PBE0-D3(BJ)": 144.4, "r²SCAN-D4": 121.4, "LC-ωPBE-D3(BJ)": 164.0, "ωB97M-V in C-PCM": 132.5}, {"member": "GeF₃–GeH₃", "note": "Associative. Its record lists a doubt.", "ωB97M-V": 138.8, "PBE0-D3(BJ)": 140.5, "r²SCAN-D4": 117.1, "LC-ωPBE-D3(BJ)": 156.6, "ωB97M-V in C-PCM": 127.0}], "agreement": {"margin": 4.0, "all methods": {"on_each_member's_sign": {"agree": 4, "disagree": 0}, "on_each_pair's_order": {"agree": 3, "disagree": 0, "too_close_to_tell": 3}}, "PBE0-D3(BJ) against ωB97M-V": {"on_each_member's_sign": {"agree": 4, "disagree": 0}, "on_each_pair's_order": {"agree": 3, "disagree": 0, "too_close_to_tell": 3}, "mean_difference": 1.77, "mean_absolute_difference_as_percent_of_the_mean_size": 1.2, "mean_absolute_difference_in_changes_between_members_as_percent_of_their_mean_size": 10.2}, "r²SCAN-D4 against ωB97M-V": {"on_each_member's_sign": {"agree": 4, "disagree": 0}, "on_each_pair's_order": {"agree": 4, "disagree": 0, "too_close_to_tell": 2}, "mean_difference": -13.3, "mean_absolute_difference_as_percent_of_the_mean_size": 9.2, "mean_absolute_difference_in_changes_between_members_as_percent_of_their_mean_size": 151.5}, "LC-ωPBE-D3(BJ) against ωB97M-V": {"on_each_member's_sign": {"agree": 4, "disagree": 0}, "on_each_pair's_order": {"agree": 4, "disagree": 0, "too_close_to_tell": 2}, "mean_difference": 20.1, "mean_absolute_difference_as_percent_of_the_mean_size": 13.9, "mean_absolute_difference_in_changes_between_members_as_percent_of_their_mean_size": 19.5}, "ωB97M-V in C-PCM against ωB97M-V": {"on_each_member's_sign": {"agree": 4, "disagree": 0}, "on_each_pair's_order": {"agree": 4, "disagree": 0, "too_close_to_tell": 2}, "mean_difference": -8.93, "mean_absolute_difference_as_percent_of_the_mean_size": 6.2, "mean_absolute_difference_in_changes_between_members_as_percent_of_their_mean_size": 49.2}}}, {"quantity": "the path's highest free energy above the separate reactants at 25 °C, in kJ/mol", "methods_and_checks": ["Each cluster is a free molecule, whose name gives the bond that breaks after a dash, or as atoms 1 and 2 of its SMILES, and one step's rate isn't a film's etch rate. The functionals' values are def2-TZVPD single points by PySCF 2.15.1, in SMD water unless another continuum is named, on B3LYP-D4's structures, which a learned potential proposed, and with B3LYP-D4's vibrations. Any CCSD(T) is Psi4 1.11's DLPNO, with MP2's correction to the basis limit and ωB97M-V's solvation. The separate reactants are the cluster alone, and the etchant with its waters, each at 1 mol/L but for water, which is pure. Every method's barrier is along the path whose top is the lowest found by ωB97M-V, though it may start from a minimum beside that path, and every method's highest free energy is on that same path, which needn't be the lowest by the other methods. These calculations missed their check against measurements. ωB97M-V's barriers are 13 kJ/mol (17%) off on average for molecules in water, and order 49 of 53 clearly different pairs rightly, but its differences are about as far off as the measured ones are large. Against films' etch rates it's 27 kJ/mol (30%) off for Si, Ge and their compounds, and 44 (54%) too low for metals' oxides. It orders only 24 of 35 clear pairs of films rightly, and wrongly makes nitride faster than silica in dilute HF, and Ge slower than Si in H₂O₂."], "members": [{"member": "GeH₃–GeH₃", "ωB97M-V": 154.9, "PBE0-D3(BJ)": 157.5, "r²SCAN-D4": 154.8, "LC-ωPBE-D3(BJ)": 175.9, "ωB97M-V in C-PCM": 150.9}, {"member": "GeH₂F–GeH₃", "ωB97M-V": 140.0, "PBE0-D3(BJ)": 141.9, "r²SCAN-D4": 130.8, "LC-ωPBE-D3(BJ)": 161.0, "ωB97M-V in C-PCM": 131.1}, {"member": "GeHF₂–GeH₃", "ωB97M-V": 143.5, "PBE0-D3(BJ)": 144.4, "r²SCAN-D4": 121.4, "LC-ωPBE-D3(BJ)": 164.0, "ωB97M-V in C-PCM": 132.5}, {"member": "GeF₃–GeH₃", "ωB97M-V": 138.8, "PBE0-D3(BJ)": 140.5, "r²SCAN-D4": 113.6, "LC-ωPBE-D3(BJ)": 156.6, "ωB97M-V in C-PCM": 121.8}], "agreement": {"margin": 4.0, "all methods": {"on_each_member's_sign": {"agree": 4, "disagree": 0}, "on_each_pair's_order": {"agree": 3, "disagree": 0, "too_close_to_tell": 3}}, "PBE0-D3(BJ) against ωB97M-V": {"on_each_member's_sign": {"agree": 4, "disagree": 0}, "on_each_pair's_order": {"agree": 3, "disagree": 0, "too_close_to_tell": 3}, "mean_difference": 1.77, "mean_absolute_difference_as_percent_of_the_mean_size": 1.2, "mean_absolute_difference_in_changes_between_members_as_percent_of_their_mean_size": 10.2}, "r²SCAN-D4 against ωB97M-V": {"on_each_member's_sign": {"agree": 4, "disagree": 0}, "on_each_pair's_order": {"agree": 4, "disagree": 0, "too_close_to_tell": 2}, "mean_difference": -14.1, "mean_absolute_difference_as_percent_of_the_mean_size": 9.8, "mean_absolute_difference_in_changes_between_members_as_percent_of_their_mean_size": 170.3}, "LC-ωPBE-D3(BJ) against ωB97M-V": {"on_each_member's_sign": {"agree": 4, "disagree": 0}, "on_each_pair's_order": {"agree": 4, "disagree": 0, "too_close_to_tell": 2}, "mean_difference": 20.1, "mean_absolute_difference_as_percent_of_the_mean_size": 13.9, "mean_absolute_difference_in_changes_between_members_as_percent_of_their_mean_size": 19.5}, "ωB97M-V in C-PCM against ωB97M-V": {"on_each_member's_sign": {"agree": 4, "disagree": 0}, "on_each_pair's_order": {"agree": 4, "disagree": 0, "too_close_to_tell": 2}, "mean_difference": -10.2, "mean_absolute_difference_as_percent_of_the_mean_size": 7.1, "mean_absolute_difference_in_changes_between_members_as_percent_of_their_mean_size": 79.3}}}]}